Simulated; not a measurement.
{"reaction": "Pt(MeCp)(CH3)3 + N2H4 → Pt(NH2NH)(CH3)3 + MeCpH", "what": "Protolysis in the gas: the NH2NH of N2H4 takes the place of MeCp on Pt, and that leaves with its H.", "abbreviations": {"MeCpH": "1-methylcyclopentadiene, C6H8", "MeCp": "methylcyclopentadienyl, C6H7"}, "about": "One reaction of two uncharged molecules in the gas. The first is a precursor for atomic layer or chemical vapour deposition, a fragment of one or the product of its earlier exchanges, and the other a co-reactant, etchant, by-product or radical that it may meet. Such reactions run where doses overlap, and are only analogues of those on a surface. The reaction was listed by rule, so the same pair may react faster in another way, and its molecules may never have been made. Each is taken as a monomer, though some, such as BH3 and many of Al's, dimerise. Formulas show which atoms are joined, and no multiple bonds.", "method": {"program": "PySCF 2.15.1, in Gaussian basis sets with density fitting. Elements beyond Kr have scalar-relativistic core potentials, and lighter ones no relativity.", "search": "The learned potential OrbMol-v2 searched each molecule's shapes, conformers and spins. It sought the path from random guesses with the bonds half made, and by drawing the free molecules together, and followed each saddle down on both sides. Isomers of one complex are taken to interconvert freely.", "structures": "The lowest few forms of each molecule and the lowest path's saddles were relaxed in ωB97X-D3(BJ), in def2-TZVP with def2-SVP on C and H. So were that path's intermediates, and the reactants' complex and the deepest one where the potential binds them by over 34 kJ/mol, in one whole spin. That functional also gave the harmonic vibrations (by finite differences), the dipoles, the Mayer bond orders and the Hirshfeld charges, whose free atoms are spherical, spin-restricted Hartree–Fock ones.", "energies": "Single points on those structures in def2-TZVPD, with no counterpoise correction. ωB97M-V is the main method, and each molecule has the spin that is lowest in it. Open shells are unrestricted, and so is a singlet saddle, pair's complex or molecule with a partly filled d shell, where ωB97X-D3(BJ) finds that lower. Those states were tested for stability only in that functional, from which the others start. The d⁰ molecules of Cr, Ru and Os were tested too, unless a doubt says otherwise, but are taken as open shells only where all four functionals prefer that by 8 kJ/mol or more, since exact exchange favours it. Other singlet molecules are restricted and untested. r²SCAN has no exact exchange, and usually puts barriers too low. Spin–orbit coupling is left out, but for the levels of free O, OH and halogen atoms, which are from separate first-order PBE0 runs in our DFT code.", "thermal_terms": "Ideal gases at 1 bar, of rigid rotors with unscaled harmonic vibrations, each in one conformer. The entropy of modes under about 100 cm⁻¹ is damped by Grimme's formula. All the methods share these terms.", "rates": "Transition-state theory from the free reactants over each saddle, with Eckart's tunnelling. That is in series with their meeting, as hard spheres 5 Å across, and with the products' parting, by detailed balance with such a meeting (or for a single product, with its falling apart at kT/h). They're forward rates, in the limit of high pressure, with any complex in a steady state. An error of 10 kJ/mol changes one eightfold at 300 °C. The shared entropies' error can be tenfold too, and isn't in the spread."}, "known_errors": ["Against measurements on small molecules, ωB97M-V missed three of our five marks. Its reaction enthalpies are off by 7 kJ/mol on average (8%) in 27 cases with no transition metal, which passed, and by 20 (24%) in 14 with one, which missed. Its 16 rates of abstraction are off threefold on average, which passed. Its 12 other rates are off twentyfold, and their changes between like cases by 106%, which missed. The worst are its only two of transition metals: Ti(NMe2)4 with NH3 is ten million times too slow, for no known reason, and Fe(CO)4 with H2, which changes spin, 20,000 times too fast. Its 20 activation energies are off by 7 kJ/mol (42%), which missed. In that order CCSD(T), which lacks that Ti case, is off by 6%, 16%, elevenfold, eightfold and 21%. Four more cases have no calculated rate. Nearly all the rates are of silanes and germanes, and none is of Mo, W, Ru, Rh or Ir, nor of an exchange between centres, a silylation, an addition to an oxo or a transfer of O.", "In 47 random cases with a rate, most of them small, a separate search from other random starts gave one over ten times higher in 1 (2%), by 300,000 times, and over ten times lower in 2.", "DFT refines only the potential's lowest saddle for a stage, unless that fails. "], "molecules": {"Pt(MeCp)(CH3)3": {"spin": "singlet", "reacting_bonds": ["Pt–C 2.31 Å, order 0.29; summed over that group's 5 donor atoms, 1.36"], "charges_e": ["Pt +0.49"], "dipole_D": 1.75, "symmetry_number": 1}, "N2H4": {"spin": "singlet", "reacting_bonds": ["H–N 1.02 Å, order 0.99"], "dipole_D": 2.04, "symmetry_number": 2}, "Pt(NH2NH)(CH3)3": {"spin": "singlet", "reacting_bonds": ["Pt–N 2.06 Å, order 0.63; summed over that group's 2 donor atoms, 0.97"], "charges_e": ["Pt +0.51"], "dipole_D": 2.94, "symmetry_number": 1}, "MeCpH": {"spin": "singlet", "reacting_bonds": ["H–C 1.11 Å, order 0.92"], "dipole_D": 0.74, "symmetry_number": 1}}, "reaction_enthalpy_at_298_K_kJ_mol": {"ωB97M-V": 142.2, "PW6B95-D3(BJ)": 141.0, "PBE0-D3(BJ)": 136.1, "r²SCAN-D4": 121.4, "range": "20.8 kJ/mol, 15% of their mean size", "signs": "agree"}, "of_which_zero_point_kJ_mol": -4.3, "reaction_entropy_at_298_K_J_mol_K": 20.8, "ωB97M-V_reaction_free_energy_at_1_bar_kJ_mol": {"100 °C": 133.9, "200 °C": 131.0, "300 °C": 127.9, "400 °C": 124.7}, "paths": [{"whole_spin": "singlet", "tries": 152, "path": "The lowest found. A lower one may exist.", "stages": [{"saddle_between": "the reactants' complex and the products' complex, by descents on the potential, whose saddle is like this one", "imaginary_mode_cm-1": "326i", "enthalpy_over_the_free_reactants_at_298_K_kJ_mol": {"ωB97M-V": 109.5, "PW6B95-D3(BJ)": 108.8, "PBE0-D3(BJ)": 92.6, "r²SCAN-D4": 72.5, "range": "37.0 kJ/mol, 39% of their mean size", "signs": "agree"}, "of_which_zero_point_kJ_mol": -2.0, "entropy_at_298_K_J_mol_K": -182.6, "parting": ["Pt–C 2.42 Å, order 0.28; summed over that group's 5 donor atoms, 0.59", "H–N 1.67 Å, order 0.16"], "forming": ["Pt–N 2.08 Å, order 0.61; summed over that group's 2 donor atoms, 0.67", "H–C 1.18 Å, order 0.74"], "other_bonds_between_the_two": ["C–N 4.17 Å, order 0.14"], "charge_on_the_first_reactants_atoms_e": 0.16, "structure_Å": "Pt 0.00 0.00 0.00; C -0.29 1.07 -1.68; H -0.47 0.39 -2.52; H -1.18 1.68 -1.49; H 0.57 1.71 -1.89; C 1.68 -0.68 -0.90; H 1.43 -1.36 -1.73; H 2.25 -1.23 -0.13; H 2.31 0.14 -1.28; C 1.14 1.57 0.76; H 1.37 1.42 1.83; H 0.61 2.54 0.68; H 2.10 1.68 0.24; C -3.49 1.07 0.18; H -4.52 1.05 0.55; H -3.50 0.62 -0.83; H -3.17 2.12 0.09; C -2.58 0.29 1.08; C -1.48 0.76 1.76; H -1.18 1.81 1.84; C -0.90 -0.35 2.55; H -0.03 -0.27 3.20; C -1.67 -1.46 2.34; H -1.50 -2.44 2.79; C -2.73 -1.16 1.35; H -3.74 -1.55 1.51; N -0.50 -2.93 -0.57; H -0.73 -3.20 0.39; H 0.51 -2.89 -0.61; N -1.06 -1.62 -0.77; H -1.27 -1.56 -1.76; H -2.31 -1.59 0.33"}], "lowest_complexes_found": [{"what": "the products' complex", "enthalpy_over_the_free_reactants_at_298_K_kJ_mol": {"ωB97M-V": 62.1, "PW6B95-D3(BJ)": 68.8, "PBE0-D3(BJ)": 60.4, "r²SCAN-D4": 42.3, "range": "26.5 kJ/mol, 45% of their mean size", "signs": "agree"}, "entropy_at_298_K_J_mol_K": -189.2, "parting": ["Pt–C 2.44 Å, order 0.29; summed over that group's 5 donor atoms, 0.54", "H–N 2.61 Å, order 0.00"], "forming": ["Pt–N 2.10 Å, order 0.59; summed over that group's 2 donor atoms, 1.00", "H–C 1.10 Å, order 0.90"], "other_bonds_between_the_two": ["C–N 4.12 Å, order 0.13"], "charge_on_the_first_reactants_atoms_e": 0.07}]}], "rates": {"°C": [100, 200, 300, 400], "log10_rate_constant_cm3_per_molecule_and_s": {"ωB97M-V": [-31.3, -27.8, -25.5, -23.9], "PW6B95-D3(BJ)": [-31.2, -27.7, -25.4, -23.8], "PBE0-D3(BJ)": [-28.9, -25.9, -24.0, -22.6], "r²SCAN-D4": [-26.2, -23.7, -22.1, -21.0], "range": [5.1, 4.1, 3.4, 2.9]}, "ωB97M-V_log10_chance_per_collision": [-21.9, -18.5, -16.2, -14.6], "ωB97M-V_limited_at_300_°C_by": "a saddle", "ωB97M-V_tunnelling_factor_at_the_highest_saddle": [1.0, 1.0, 1.0, 1.0]}, "run_times": ["search over shapes, conformers and spins, with the learned potential OrbMol-v2 (26 atoms): 144 s on 16 vCPUs (AMD EPYC).", "ωB97X-D3(BJ) relaxations and vibrations, and single points in four functionals, in PySCF (26 atoms): 2,424 s on 8 vCPUs (Intel Xeon).", "search over shapes, conformers and spins, with the learned potential OrbMol-v2, 3 runs (6 to 18 atoms): 16 to 114 s each on 4 vCPUs (AMD EPYC, Intel Xeon).", "ωB97X-D3(BJ) relaxations and vibrations, and single points in four functionals, in PySCF, 2 runs (6 to 14 atoms): 35 to 354 s each on 4 vCPUs (AMD EPYC).", "ωB97X-D3(BJ) relaxations and vibrations, and single points in four functionals, in PySCF (18 atoms): 1,122 s on 16 vCPUs (AMD EPYC).", "search for a reaction's path, with the learned potential OrbMol-v2, 2 runs (32 atoms): 1,610 to 2,079 s each on 16 vCPUs (AMD EPYC).", "ωB97X-D3(BJ) saddle search and vibrations, and single points in four functionals, in PySCF (32 atoms): 2,751 s on 16 vCPUs (AMD EPYC).", "ωB97X-D3(BJ) relaxation of a complex, its vibrations, and single points in four functionals, in PySCF (32 atoms): 7,321 s on 16 vCPUs (AMD EPYC)."]}